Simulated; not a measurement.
{"formula": "NaMgPO4", "space_group": "Pnma", "property": "orbital make-up of the electronic states", "method": {"name": "r²SCAN, with Löwdin's projections of the states", "program": "our DFT code", "known_error": "In our tests on 61 crystals, our DFT code and VASP agreed within 0.05 eV on a centre and 1 point on a share nine times in ten, but another choice of orbitals often changes a share by 10 to 60% of itself, and typically moves a centre by 0.1 eV, or by 0.3 for an early metal's d and 0.7 for a metal's p."}, "notes": ["Our DFT code projects the states on free atoms' orbitals, made orthogonal by Löwdin's method, and our own script averages over energy, so counts and shares are approximate.", "A shell's centre is the mean energy of the middle 80% of its filled states, over all its element's atoms, and its marks are the means around their 10% and 90% points. Its count includes its share of the bonds, so a formally empty shell has one too.", "What a shell has below the lowest energy that is counted, as in the 2s bands of N, O and F, is left out, so its count can be short.", "Energies are from the valence-band top, and states are counted down to −12 eV. A shell may have gaps between its marks, so its centre is a mean and needn't be a level. Weight in a distant band can pull a mark far out, and the centre too.", "The shares of the highest filled and the lowest empty state are means over any states that are degenerate with them. Those within 0.3 eV can differ, since a flatter band nearby can outweigh that state.", "The remaining notes are on the crystal's structure and ground state.", "The gap in r²SCAN is typically 20 to 30% too narrow, by our tests."], "caution": "Some of these results are doubtful; see the notes after them.", "structure": {"cell": {"a": 10.264, "b": 6.139, "c": 4.919}, "sites": [["Na", "4a", 0, 0, 0], ["Mg", "4c", 0.2185, 0.25, 0.4971], ["P", "4c", 0.3923, 0.25, 0.9408], ["O", "4c", 0.0357, 0.25, 0.6526], ["O", "4c", 0.3825, 0.25, 0.2506], ["O", "8d", 0.1775, 0.5522, 0.3071]], "relaxed_in": "r²SCAN", "starting_structure": "a guess, made by putting other elements into another crystal's structure, and relaxing or resizing it with learned potentials"}, "values": {"filled_shells": {"P 3p": {"electrons_per_atom": 1.0, "centre_eV": -4.78, "lower_mark_eV": -5.4, "upper_mark_eV": -2.9}, "O 2p": {"electrons_per_atom": 5.2, "centre_eV": -2.48, "lower_mark_eV": -5.6, "upper_mark_eV": -0.4}}, "shares_within_0.3_eV_of_the_valence_band_top_percent": {"O 2p": 99, "the rest": 1}, "shares_within_0.3_eV_of_the_conduction_band_bottom_percent": {"O 2p": 2, "P 3p": 1, "the rest": 97}, "shares_of_the_highest_filled_state_percent": {"O 2p": 99, "the rest": 1}, "shares_of_the_lowest_empty_state_percent": {"O 2p": 1, "the rest": 99}}, "ground_state": {"method": "r²SCAN", "program": "our DFT code", "energy_above_hull_meV_per_atom": 0, "magnetic_order": "none"}, "notes_on_the_results": {"notes": ["The rest of the states lies in shells that aren't named, such as most elements' outer s, or in no orbital, as between the atoms. At the conduction-band bottom it is so large that the named shells are a poor description. Most metals' empty p shells aren't projected on, so their neighbours' counts and shares take in part of that weight."]}, "run_times": {"this_property": ["Our DFT code, r²SCAN single point with density of states (28 atoms, 60 k-points, 594-point k-mesh for the density of states): 23 s on 16 vCPUs (AMD EPYC)."]}}